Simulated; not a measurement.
{"formula": "Sc2GeN", "space_group": "R-3m", "property": "orbital make-up of the electronic states", "method": {"name": "r²SCAN, with Löwdin's projections of the states", "program": "our DFT code", "known_error": "In our tests on 61 crystals, our DFT code and VASP agreed within 0.05 eV on a centre and 1 point on a share nine times in ten, but another choice of orbitals often changes a share by 10 to 60% of itself, and typically moves a centre by 0.1 eV, or by 0.3 for an early metal's d and 0.7 for a metal's p."}, "notes": ["Our DFT code projects the states on free atoms' orbitals, made orthogonal by Löwdin's method, and our own script averages over energy, so counts and shares are approximate.", "A shell's centre is the mean energy of the middle 80% of its filled states, over all its element's atoms, and its marks are the means around their 10% and 90% points. Its count includes its share of the bonds, so a formally empty shell has one too.", "What a shell has below the lowest energy that is counted, as in the 2s bands of N, O and F, is left out, so its count can be short.", "Energies are from the Fermi level, and states are counted down to −12 eV, or −17 for Ge 4s. A shell may have gaps between its marks, so its centre is a mean and needn't be a level. Weight in a distant band can pull a mark far out, and the centre too.", "Densities of states are of both spins, and are converged to about 5%, except beside narrow peaks and in dips. Those at the Fermi level are averaged over about 0.1 eV, so beside a steep edge they take in its tail.", "The rest of the states lies in shells that aren't named, such as most elements' outer s, or in no orbital, as between the atoms. Most metals' empty p shells aren't projected on, so their neighbours' counts and shares take in part of that weight.", "The d shell of Sc is wide enough to take in part of the neighbours' states, so its weight in the filled states and at the Fermi level can be too high."], "values": {"filled_shells": {"Sc 3d": {"electrons_per_atom": 1.7, "centre_eV": -2.87, "lower_mark_eV": -5.8, "upper_mark_eV": -0.4}, "Ge 4s": {"electrons_per_atom": 1.5, "centre_eV": -8.52, "lower_mark_eV": -10.4, "upper_mark_eV": -5.1}, "Ge 4p": {"electrons_per_atom": 3.0, "centre_eV": -2.63, "lower_mark_eV": -5.9, "upper_mark_eV": -1.1}, "N 2p": {"electrons_per_atom": 4.2, "centre_eV": -4.26, "lower_mark_eV": -5.2, "upper_mark_eV": -3.3}}, "states_at_the_fermi_level_per_eV_per_atom": 0.26, "mean_states_per_eV_per_atom_in_ranges_from_the_fermi_level": {"−1.5 to 0 eV": 0.25, "−0.3 to 0 eV": 0.31, "0 to 0.3 eV": 0.24, "0 to 1.5 eV": 0.44}, "shares_at_the_fermi_level_percent": {"Sc 3d": 77, "Ge 4p": 17, "N 2p": 2, "Ge 4s": 1, "the rest": 3}, "states_at_the_fermi_level_per_eV_per_atom_of_its_element": {"Sc 3d": 0.4, "Ge 4s": 0.01, "Ge 4p": 0.18, "N 2p": 0.018}}, "structure": {"cell": {"a": 3.245, "c": 20.168}, "sites": [["Sc", "6c", 0, 0, 0.2271], ["Ge", "3a", 0, 0, 0], ["N", "3b", 0, 0, 0.5]], "relaxed_in": "r²SCAN", "starting_structure": "a guess, made by putting other elements into a known structure and scaling its cell"}, "ground_state": {"method": "r²SCAN", "program": "our DFT code", "energy_above_hull_meV_per_atom": 115, "magnetic_order": "none"}, "notes_on_the_results": {"notes": ["Within 1.5 eV of the Fermi level the density of states, per eV and atom and averaged over about 0.1 eV, is highest (0.77) at the upper end of that range. Within 1.5 eV of the Fermi level it is lowest (0.15) at −1.35 eV."]}, "run_times": {"this_property": ["Our DFT code, r²SCAN single point with density of states (4 atoms, 13×13×13 k-mesh, 23×23×23 k-mesh for the density of states): 13 s on 16 vCPUs (AMD EPYC)."]}}